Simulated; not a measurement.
{"material": "Pnma Sr₂Sn(100) on I4/m XeIF₇(001)", "family": "junctions of semiconductors and insulators", "design": {"substrate": "XeIF7", "film": "Sr2Sn", "fit": 1}, "method": "Our DFT code. r²SCAN+rVV10 with PAW at 480 eV and a dipole correction, on two stoichiometric slabs that meet at one interface, in vacuum. A metal's slab is about 12 Å thick, and another's about 18 to 22 Å, or less in the densest crystals. The learned potential PET-MAD, with D3, thins the strained film, relaxes each slab's far face, and searches the placings of a few stored endings. It moves a magnetic metal, and some other magnets, only as a whole, and those thin as a usual metal does. For up to three pairs of endings, DFT then relaxes up to 6 Å on each side of the interface, with the rest of the film rigid, and the same atoms of each slab alone. The values are those of the pair with the highest work of separation less the cost of its two cuts, which is the potential's less what the bare slabs gain in DFT. Band edges are the unstrained bulk crystals' in HSE06, plus spin–orbit shifts from r²SCAN in VASP where an element is as heavy as Cu (in a magnet, only with Se, Br, Te or I). They are lined up by the atoms' potentials in each slab's middle, and followed to the interface along any field there. Where a metal's carriers enter r²SCAN's own bands, they are read just behind the relaxed atoms. The crystals were relaxed once beforehand in VASP's r²SCAN+rVV10, and PET-MAD ranked their faces.", "check_against_measurements": {"summary": "The valence offsets were compared with published measurements on 103 pairs, whatever face was measured, and the conduction offsets on 40, many of them derived from measured gaps. They were 0.91 and 0.93 eV off (root mean square). Half of the valence offsets were within 0.38 eV, but 19 missed by over 1 eV, and the worst by 3.9 eV. Sorted afterwards, those with a face that is said to be made neutral by a partly filled plane, or with a warning of a field, did no better than predicting no change, and those with a gap of over 6 eV were about 1.2 eV off. The work and the dipole are unchecked. About a fifth of the library was added after this comparison: most of its magnets, ordered alloys and semimetals, every crystal of over 24 atoms, and those with Pr, Nd or a noble gas.", "properties": {"valence offset": {"bar": "missed, with a mean error in a change of 0.92 eV, against a bar of 0.35 and 1.76 for predicting no change", "least_change_taken_as_resolved": "0.95 eV"}, "conduction offset": {"bar": "missed, with a mean error in a change of 0.70 eV, against a bar of 0.35 and 1.42 for predicting no change", "least_change_taken_as_resolved": "0.95 eV"}}}, "known_limit": "Our DFT code often warns that a k-mesh, which is shifted off Γ, lacks the crystal's symmetry. For 107 bulk crystals with that warning, the HSE06 gaps were within 0.1 eV of VASP's. Its effect on the slabs is untested.", "no_result": "In the learned potential PET-MAD the two crystals' atoms mix at once, so the search found no abrupt interface.", "run_times": ["HSE06 band edges of a bulk crystal in our DFT code, 2 runs (12 to 18 atoms): 15 to 17 s each on 16 vCPUs (AMD EPYC, Intel Xeon).", "r²SCAN+rVV10 potentials and edges of a bulk crystal in our DFT code, 2 runs (12 to 18 atoms): 5 to 9 s each on 16 vCPUs (AMD EPYC)."]}